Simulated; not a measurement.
{"property": "ideal shear strength", "host": "CoFe", "host_structure": "B2", "load": "shear on (1 1 0) along [0 0 1]", "series": ["Ideal strengths of B2 CoFe", "The ideal strength of B2 crystals in shear on (1 1 0) along [0 0 1]"], "definition": "The crystal's (1 1 0) planes, whose normal is z, are sheared evenly towards [0 0 1], which is x, with its atoms and the other five stresses relaxed. The ideal strength is the first peak of the true stress against the engineering strain, along a path that keeps the cell's periodicity and the symmetry that the load leaves. It is an upper bound for a crystal with no defects, and real ones usually fail far below it.", "method": "PBEsol, r²SCAN and RPBE each relaxed the crystal and followed its own path, in VASP 6.6.1 (a patched build), in a cell of 2 atoms with 6,750 k-points and Methfessel–Paxton smearing of 0.2 eV. All values are from plane waves to 600 eV and the PAW datasets Co_sv_GW and Fe_sv_GW. Stresses were corrected for the basis's Pulay stress. An optimiser of ours relaxed whatever the load's symmetry leaves free, until what was left should change the stress by about 1% or 0.02 GPa, though a point, even the peak, can be some 6% high where the crystal is about to give way. The highest point was then nudged, within that symmetry, and relaxed again more tightly. A fall of under 2% or 0.12 GPa isn't counted as a peak. The peak is the highest calculated point, so its strain can be off by half a step, and its stress can be about 2% low. The runs had collinear spin, from a ferromagnetic start. PBEsol's path was tested near its highest stress, and further back if it was unstable there. The test took the phonons by finite displacements (Phonopy), at the 8 wavevectors of a supercell of 16 atoms with 432 k-points, and long waves in every direction from the elastic constants under that stress. It misses instabilities at other wavevectors, and any that has healed by that strain. Wavevectors are in the conventional cell's reciprocal vectors. There is no spin–orbit coupling, zero-point motion or temperature.", "known_errors": "On the cases calculated so far, the main method missed its check against published measurements, most of them taken from abstracts or at second hand: a crystal's lowest limit in shear differed from the stress at an indenter's first pop-in by 38% (1.9 GPa) at the median of 22 crystals, and was the higher in 12, and the order was right in 83% of the pairs whose measurements differ by over 30%. In a sample of cases, a finer k-mesh with less smearing moved most peaks by under 1%, but several metals' by up to 7%. Where a curve pauses, the mesh can also decide whether that pause counts as the first peak, and so change the value severalfold. Single points in a second code, our DFT code, on the same structures gave most peak stresses within 2%, and all over 1 GPa within 6%. A metal's first slope is less certain than its peak. r²SCAN overstates ferromagnetic metals' moments, so PBEsol is the main method here.", "peak_stress_GPa": {"PBEsol": 20.7, "r2SCAN": 21.5, "RPBE": 17.5}, "agreement": "The methods span 4 GPa, or 20% of their mean size.", "strain_at_the_peak_percent": {"PBEsol": 24.5, "r2SCAN": 24.5, "RPBE": 24.5}, "how_the_path_ends": {"PBEsol, r2SCAN and RPBE": "The stress passes through a smooth peak."}, "earlier_instability": "In PBEsol the path becomes unstable at about 18.2% strain and 19.3 GPa, which is 93% of its highest stress, by a soft phonon at q = (0.5, 0.5, 0). Beyond that the crystal would leave this path. It may fail there, or turn into a less symmetric form that carries more, which wasn't followed.", "peak_stress_over_modulus_under_this_load_PBEsol": 0.142, "unstrained_crystal": {"space_group": "Pm-3m (221)", "conventional_cell_to_which_the_indices_refer": {"PBEsol": {"a_ang": 2.802}, "r2SCAN": {"a_ang": 2.836}, "RPBE": {"a_ang": 2.874}}, "modulus_under_this_load_from_the_elastic_constants_PBEsol_GPa": 146, "the_same_from_a_parabola_through_the_path's_first_three_points_PBEsol_GPa": 147, "structure_PBEsol": {"cell_ang": [[0.0, 1.981, 1.981], [0.0, -1.981, 1.981], [2.802, 0.0, 0.0]], "atoms_ang": ["Co 0.000 0.000 0.000", "Fe 1.401 0.000 1.981"]}}, "path_PBEsol": {"columns": ["strain_percent", "stress_GPa", "energy_meV_per_atom", "volume_change_percent", "strain_along_z_percent", "the_Co–Fe_bond_that_stretches_most_ang", "moment_muB_per_cell"], "rows": ["0.0 | 0.0 | 0.0 | 0.0 | 0.0 | 2.426 | 4.46", "1.4 | 2.04 | 1.0 | 0.0 | 0.0 | 2.443 | 4.46", "3.5 | 5.06 | 6.1 | 0.1 | 0.2 | 2.47 | 4.46", "7.0 | 9.79 | 24.1 | 0.4 | 0.9 | 2.518 | 4.46", "10.5 | 13.8 | 52.8 | 0.8 | 2.0 | 2.571 | 4.47", "14.0 | 16.9 | 90.4 | 1.4 | 3.3 | 2.627 | 4.47", "17.5 | 19.0 | 134.9 | 2.1 | 4.8 | 2.685 | 4.48", "21.0 | 20.3 | 183.5 | 2.9 | 6.4 | 2.745 | 4.49", "24.5 | 20.7 | 235.1 | 3.6 | 8.0 | 2.803 | 4.48", "28.0 | 20.4 | 287.6 | 4.3 | 9.6 | 2.861 | 4.46", "31.5 | 19.5 | 338.9 | 4.8 | 11.1 | 2.916 | 4.41"]}, "tests_of_stability_PBEsol": {"columns": ["strain_percent", "lowest_phonon", "stiffness_of_the_softest_long_wave_GPa"], "rows": ["14.0 | 2.97 THz at q = (0.5, 0.5, 0) | 26.5", "17.5 | 1.21 THz at q = (0.5, 0.5, 0) | 13.7", "21.0 | 2.44i THz at q = (0.5, 0.5, 0) | -0.4"]}, "path_r2SCAN_strain_percent_and_stress_GPa": "0.0 0.0; 1.4 2.17; 3.5 5.34; 7.0 10.2; 10.5 14.3; 14.0 17.6; 17.5 19.8; 21.0 21.1; 24.5 21.5; 28.0 21.2; 31.5 20.3", "path_RPBE_strain_percent_and_stress_GPa": "0.0 0.0; 1.4 1.75; 3.5 4.32; 7.0 8.27; 10.5 11.6; 14.0 14.1; 17.5 15.9; 21.0 17.0; 24.5 17.5; 28.0 17.3; 31.5 16.7", "at_the_highest_stress_PBEsol": {"space_group": "C2/m (12)", "stresses_xx_yy_zz_yz_xz_xy_GPa_tension_positive": [0.01, 0.01, 0.03, 0.0, 20.7, 0.0], "bonds_in_the_cell_with_their_lengths_unstrained_and_here_ang": ["2 Co–Fe: 2.43 to 2.80", "2 Co–Co: 2.80 to 2.97", "2 Fe–Fe: 2.80 to 2.97", "4 Co–Fe: 2.43 to 2.41", "2 Co–Fe: 2.43 to 2.30", "1 Co–Co: 2.80 to 2.65", "1 Fe–Fe: 2.80 to 2.65"], "structure": {"cell_ang": [[0.485, 2.008, 2.14], [0.485, -2.008, 2.14], [2.651, 0.0, 0.0]], "atoms_ang": ["Co 0.000 0.000 0.000", "Fe 1.811 0.000 2.140"]}}, "run_times": ["PBEsol relaxation of the crystal, in VASP (2 atoms): 243 s on 16 vCPUs (AMD EPYC).", "PBEsol relaxations along the path, in VASP, 4 runs (2 atoms): 787 to 1,540 s each on 16 vCPUs (AMD EPYC, Intel Xeon).", "PBEsol phonons and stiffness of the unstrained crystal, in VASP (32 atoms): 7,735 s on 32 vCPUs (AMD EPYC).", "PBEsol phonons and stiffness of the strained crystal, in VASP, 3 runs (16 atoms): 9,428 to 13,289 s each on 32 vCPUs (AMD EPYC).", "r²SCAN relaxation of the crystal, in VASP (2 atoms): 211 s on 16 vCPUs (AMD EPYC).", "r²SCAN relaxations along the path, in VASP, 6 runs (2 atoms): 1,291 to 2,836 s each on 16 vCPUs (AMD EPYC, Intel Xeon).", "RPBE relaxation of the crystal, in VASP (2 atoms): 148 s on 16 vCPUs (AMD EPYC).", "RPBE relaxations along the path, in VASP, 4 runs (2 atoms): 1,216 to 1,388 s each on 16 vCPUs (AMD EPYC, Intel Xeon)."]}